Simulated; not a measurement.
{"formula": "Ra3Hf2Se7", "space_group": "I4/mmm", "property": "Bader charges", "method": {"name": "r²SCAN+rVV10, with Bader's analysis of the density", "program": "our DFT code", "known_error": "In our tests on over 100 crystals, our DFT code's and VASP's mean charges of an element differed by 0.01 e in the median, and by about 0.3 e at most, in perchlorates, where our DFT code's match a calculation with all the electrons."}, "notes": ["Sites are numbered by element in the order of the structure's list, and are given only where an element's atoms differ by 0.05 e or more.", "A Bader charge is not an oxidation state: in a salt it's usually smaller, and in an alloy it also counts how the atoms share the space.", "Our own script averages the atoms' charges, and gives any maximum of the density on a bond between two like atoms of a non-metal or metalloid to those atoms.", "The values leave out spin–orbit coupling.", "The remaining notes are on the crystal's structure and ground state.", "Nearly all the compounds of Ra from which the hull is built are copies of like elements' compounds, so a missing competing phase is likelier than usual."], "caution": "The crystal's structure or ground state is in some doubt; see the notes after the results.", "structure": {"cell": {"a": 5.202, "c": 27.056}, "sites": [["Ra", "2a", 0, 0, 0], ["Ra", "4e", 0, 0, 0.1811], ["Hf", "4e", 0, 0, 0.4008], ["Se", "2b", 0, 0, 0.5], ["Se", "4e", 0, 0, 0.3035], ["Se", "8g", 0, 0.5, 0.095]], "relaxed_in": "r²SCAN+rVV10", "starting_structure": "a guess, made by putting other elements into another crystal's structure, with its cell estimated from like compounds, by learned potentials and a fit to DFT's volumes"}, "values": {"mean_charges_e": {"Ra": 1.54, "Hf": 2.11, "Se": -1.26}, "charges_of_unlike_sites_e": {"Se1": -1.24, "Se2": -1.32, "Se3": -1.24}, "mean_basin_volumes_Å3": {"Ra": 32.3, "Hf": 12.8, "Se": 34.8}}, "ground_state": {"method": "r²SCAN+rVV10", "program": "our DFT code", "energy_above_hull_meV_per_atom": 4, "magnetic_order": "none"}, "notes_on_the_results": {"notes": ["The remaining notes are on the crystal's structure and ground state.", "At its size, the gap in r²SCAN+rVV10 is typically 20 to 40% too narrow, by our tests, and can be under half the real one."]}, "run_times": {"this_property": ["Our DFT code, r²SCAN+rVV10 single point with Bader charges (12 atoms, 100 k-points): 73 s on 4 vCPUs (Intel Xeon)."]}}